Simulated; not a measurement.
{"material": "P4/nmm SrHCl(001) on P4/nmm SnO(001)", "family": "junctions of semiconductors and insulators", "design": {"substrate": "SnO", "film": "SrHCl", "fit": 1}, "method": "One abrupt interface between two stoichiometric slabs in vacuum, at 0 K, with the film strained to the substrate. Indices are on the axes of each space group's standard setting. Each crystal was relaxed beforehand in r²SCAN+rVV10 in VASP. The learned potential PET-MAD ranked its faces and endings, and with D3 chose the arrangement, and but for magnetic metals and some other magnets set the film's thinning and inner displacements and each slab's far face, which DFT holds as they are. r²SCAN+rVV10 in our DFT code (PAW, 480 eV, dipole correction) relaxed up to 6 Å on each side of the interface, and the same atoms of each slab alone, for up to three pairs of endings. The values are those of the pair with the highest work of separation less the cost of its two cuts, which is the potential's less what the bare slabs gain in DFT. Band edges are those of the unstrained bulk crystals in HSE06, plus any spin–orbit shift from r²SCAN in VASP, lined up by the atoms' potentials in each slab's middle, and followed to the interface along any field there.", "check_against_measurements": {"summary": "The valence offsets were compared with published measurements on 103 pairs, whatever face was measured, and the conduction offsets on 40, many of them derived from measured gaps. They were 0.91 and 0.93 eV off (root mean square). Half of the valence offsets were within 0.38 eV, but 19 missed by over 1 eV, and the worst by 3.9 eV. Sorted afterwards, those with a face that is said to be made neutral by a partly filled plane, or with a warning of a field, did no better than predicting no change, and those with a gap of over 6 eV were about 1.2 eV off. The work and the dipole are unchecked. About a fifth of the library was added after this comparison: most of its magnets, ordered alloys and semimetals, every crystal of over 24 atoms, and those with Pr, Nd or a noble gas.", "properties": {"valence offset": {"bar": "missed, with a mean error in a change of 0.92 eV, against a bar of 0.35 and 1.76 for predicting no change", "least_change_taken_as_resolved": "0.95 eV"}, "conduction offset": {"bar": "missed, with a mean error in a change of 0.70 eV, against a bar of 0.35 and 1.42 for predicting no change", "least_change_taken_as_resolved": "0.95 eV"}}}, "warnings": ["Nothing tests how far the two crystals would react in time, or whether this interface could be grown. Other faces, endings or oxygen contents can give very different values."], "caution": "Some of these results are doubtful; see the notes after them.", "substrate": {"formula": "SnO", "space_group": "P4/nmm", "lattice_lengths_A": [3.797, 3.797, 4.771], "face": "(001)", "cells_in_the_ending": 1, "outer_planes_before_relaxing": "Sn, O₂ at 1.2 Å, Sn at 2.3 Å", "on_the_relaxed_bare_face": "each element's outermost atom lies at a depth of 0.0 Å for Sn and 1.2 Å for O", "hse06_gap_eV": 0.24, "r2scan_rvv10_gap_without_spin_orbit_coupling_eV": -0.01, "spin_orbit_coupling_included": true, "bare_ionisation_energy_eV": 4.37, "bare_electron_affinity_eV": 4.13}, "film": {"formula": "SrHCl", "space_group": "P4/nmm", "lattice_lengths_A": [4.085, 4.085, 6.942], "face": "(001)", "cells_in_the_ending": 1, "outer_planes_before_relaxing": "Cl, Sr at 1.0 Å, H₂ at 2.4 Å", "on_the_relaxed_bare_face": "each element's outermost atom lies at a depth of 0.0 Å for Cl, 1.0 Å for Sr and 2.4 Å for H", "note": "The lattice lengths are the unstrained crystal's, and the bare levels the strained film's.", "hse06_gap_eV": 5.04, "r2scan_rvv10_gap_without_spin_orbit_coupling_eV": 4.34, "spin_orbit_coupling_included": true, "bare_ionisation_energy_eV": 6.8, "bare_electron_affinity_eV": 1.76}, "fit": "4 cells of SrHCl(001) on 5 of SnO(001), with [010] along [120], in 72.1 Å² and 172 atoms; the film is strained by +3.9% and +3.9% in the plane and −4.0% along its normal", "values": {"valence_offset_eV": -2.31, "conduction_offset_eV": 2.49, "work_of_separation_J_per_m2": 0.18, "shortest_distance_across_A": 3.58, "interface_dipole_eV": 0.12, "alignment": "straddling (type I), with the lower conduction edge in SnO and the higher valence edge in SnO"}, "standard_errors": {}, "definitions": {"valence_offset_eV": "The film's valence edge less the substrate's.", "conduction_offset_eV": "The film's conduction edge less the substrate's.", "work_of_separation_J_per_m2": "The energy to part the interface into two relaxed slabs, with the film still strained.", "shortest_distance_across_A": "The shortest distance between an atom of the substrate and one of the film.", "interface_dipole_eV": "How far joining raises the film's levels against the substrate's, from where a common vacuum level puts them."}, "search": ["the learned potential PET-MAD, with D3's dispersion, relaxed 32 placings, and has a work of separation of 0.20 J/m² for this one", "SnO ends, before relaxing and in one cell of its face, in Sn, O₂ at 1.2 Å, Sn at 2.3 Å", "SrHCl ends, before relaxing and in one cell of its face, in Cl, Sr at 1.0 Å, H₂ at 2.4 Å"], "other_endings": [], "bonding": "shortest distance across 3.58 Å (Cl–Sn, the film's atom first); contacts within 1.17 times their covalent radii and 0.7 Å of both atoms' shortest: none", "structure": {"cell_A": [[3.797, 7.594, 0.0], [-7.594, 3.797, 0.0], [0.0, 0.0, 56.0]], "symbols": "Sn O O Sn Sn O O Sn Sn O O Sn Sn O O Sn Sn O O Sn Sn O O Sn Sn O O Sn Sn O O Sn Sn O O Sn Sn O O Sn Sn O O Sn Sn O O Sn Sn O O Sn Sn O O Sn Sn O O Sn Sn O O Sn Sn O O Sn Sn O O Sn Sn O O Sn Sn O O Sn Sn O O Sn Sn O O Sn Sn O O Sn Sn O O Sn Sn O O Sn Cl Sr H H Sr Cl Cl Sr H H Sr Cl Cl Sr H H Sr Cl Cl Sr H H Sr Cl Cl Sr H H Sr Cl Cl Sr H H Sr Cl Cl Sr H H Sr Cl Cl Sr H H Sr Cl Cl Sr H H Sr Cl Cl Sr H H Sr Cl Cl Sr H H Sr Cl Cl Sr H H Sr Cl", "substrate_atoms": 100, "positions_from_the_learned_potential_A": [[-3.8, 5.7, 6.56], [-3.8, 3.8, 7.73], [-1.9, 5.7, 7.73], [-1.9, 3.8, 8.88], [-3.8, 5.7, 11.47], [-3.8, 3.8, 12.62], [-1.9, 5.7, 12.62], [-1.9, 3.8, 13.77], [-3.8, 5.7, 16.24], [-3.8, 3.8, 17.39], [-1.9, 5.7, 17.39], [-1.9, 3.8, 18.54], [-3.8, 5.7, 21.01], [-3.8, 3.8, 22.16], [-1.9, 5.7, 22.16], [-1.9, 3.8, 23.31], [-3.81, 5.71, 25.99], [-3.88, 3.81, 27.12], [-1.93, 5.64, 27.16], [-1.97, 3.74, 28.28], [-3.8, 9.5, 6.56], [-3.8, 7.6, 7.73], [-1.9, 9.5, 7.73], [-1.9, 7.6, 8.88], [-3.8, 9.49, 11.47], [-3.8, 7.59, 12.62], [-1.9, 9.49, 12.62], [-1.9, 7.59, 13.77], [-3.8, 9.49, 16.24], [-3.8, 7.59, 17.39], [-1.9, 9.49, 17.39], [-1.9, 7.59, 18.54], [-3.8, 9.49, 21.01], [-3.8, 7.59, 22.16], [-1.9, 9.49, 22.16], [-1.9, 7.59, 23.31], [-3.74, 9.45, 25.95], [-3.74, 7.59, 27.18], [-1.89, 9.47, 27.23], [-1.85, 7.54, 28.3], [-0.0, 1.9, 6.56], [-0.01, 0.0, 7.73], [-5.7, 5.7, 7.73], [-5.7, 3.8, 8.88], [-0.0, 1.9, 11.47], [0.0, 0.0, 12.62], [-5.7, 5.7, 12.62], [-5.7, 3.8, 13.77], [-0.0, 1.9, 16.24], [0.0, 0.0, 17.39], [-5.7, 5.7, 17.39], [-5.7, 3.8, 18.54], [-0.0, 1.9, 21.01], [0.0, 0.0, 22.16], [-5.7, 5.7, 22.16], [-5.7, 3.8, 23.31], [0.01, 1.96, 25.95], [-7.56, 3.82, 27.01], [-5.7, 5.78, 27.15], [-5.74, 3.84, 28.27], [-0.0, 5.7, 6.56], [-0.01, 3.8, 7.73], [1.89, 5.7, 7.73], [1.89, 3.8, 8.88], [-0.0, 5.7, 11.47], [-0.0, 3.8, 12.62], [1.9, 5.7, 12.62], [1.9, 3.8, 13.77], [-0.0, 5.7, 16.24], [-0.0, 3.8, 17.39], [1.9, 5.7, 17.39], [1.9, 3.8, 18.54], [-0.0, 5.7, 21.01], [-0.0, 3.8, 22.16], [1.9, 5.7, 22.16], [1.9, 3.8, 23.31], [-0.04, 5.63, 25.96], [-0.03, 3.8, 27.23], [1.93, 5.66, 27.02], [-5.67, 7.64, 28.29], [-3.8, 1.9, 6.56], [-0.01, 7.6, 7.73], [-1.9, 1.9, 7.73], [1.89, 7.6, 8.88], [-0.0, 9.49, 11.47], [-0.0, 7.59, 12.62], [-1.9, 1.9, 12.62], [1.9, 7.59, 13.77], [-0.0, 9.49, 16.24], [-0.0, 7.59, 17.39], [-1.9, 1.9, 17.39], [1.9, 7.59, 18.54], [-0.0, 9.49, 21.01], [-0.0, 7.59, 22.16], [-1.9, 1.9, 22.16], [1.9, 7.59, 23.31], [-0.06, 9.49, 25.95], [-0.02, 7.55, 27.06], [-1.94, 1.91, 27.04], [1.91, 7.57, 28.17], [-6.9, 4.86, 49.44], [-0.25, 3.91, 48.39], [-1.2, 2.01, 47.06], [-5.95, 6.76, 47.06], [-6.91, 4.86, 45.74], [-0.25, 3.91, 44.74], [-6.89, 4.86, 42.72], [-0.25, 3.91, 41.73], [-1.2, 2.01, 40.4], [-5.94, 6.76, 40.4], [-6.89, 4.86, 39.06], [-0.25, 3.91, 38.08], [-6.89, 4.86, 36.05], [-0.24, 3.92, 35.03], [-1.18, 2.04, 33.76], [-5.92, 6.74, 33.75], [-6.86, 4.85, 32.41], [-0.2, 3.91, 31.54], [-5.0, 8.66, 49.44], [1.65, 7.7, 48.39], [0.7, 5.81, 47.06], [-4.05, 10.56, 47.06], [-5.01, 8.66, 45.74], [1.65, 7.71, 44.74], [-4.99, 8.66, 42.72], [1.65, 7.71, 41.73], [0.7, 5.81, 40.4], [-4.05, 10.56, 40.4], [-5.0, 8.66, 39.06], [1.65, 7.71, 38.08], [-4.99, 8.66, 36.05], [1.65, 7.71, 35.0], [0.69, 5.81, 33.75], [-4.04, 10.55, 33.76], [-5.0, 8.63, 32.39], [1.64, 7.75, 31.64], [-3.1, 2.96, 49.44], [-4.05, 5.81, 48.39], [-5.0, 3.91, 47.06], [-2.16, 4.86, 47.06], [-3.11, 2.96, 45.74], [-4.04, 5.81, 44.74], [-3.1, 2.96, 42.72], [-4.05, 5.81, 41.73], [-5.0, 3.91, 40.4], [-2.15, 4.86, 40.4], [-3.1, 2.96, 39.06], [-4.04, 5.81, 38.08], [-3.1, 2.96, 36.05], [-4.03, 5.81, 35.06], [-4.98, 3.92, 33.75], [-2.14, 4.87, 33.75], [-3.07, 2.99, 32.4], [-4.02, 5.78, 31.43], [-1.2, 6.76, 49.44], [-2.15, 9.6, 48.39], [-3.1, 7.71, 47.06], [-0.26, 8.66, 47.06], [-1.21, 6.76, 45.74], [-2.15, 9.61, 44.74], [-1.2, 6.76, 42.72], [-2.15, 9.61, 41.73], [-3.1, 7.71, 40.4], [-0.25, 8.66, 40.4], [-1.2, 6.76, 39.06], [-2.15, 9.61, 38.08], [-1.2, 6.76, 36.05], [-2.15, 9.61, 35.03], [-3.11, 7.7, 33.75], [-0.27, 8.68, 33.76], [-1.22, 6.78, 32.38], [-2.17, 9.61, 31.53]], "relaxed_positions_A": [[-3.8, 5.7, 6.56], [-3.8, 3.8, 7.73], [-1.9, 5.7, 7.73], [-1.9, 3.8, 8.88], [-3.8, 5.7, 11.47], [-3.8, 3.8, 12.62], [-1.9, 5.7, 12.62], [-1.9, 3.8, 13.77], [-3.8, 5.7, 16.24], [-3.8, 3.8, 17.39], [-1.9, 5.7, 17.39], [-1.9, 3.8, 18.54], [-3.8, 5.7, 21.01], [-3.8, 3.8, 22.16], [-1.9, 5.7, 22.16], [-1.9, 3.8, 23.31], [-3.8, 5.71, 25.81], [-3.85, 3.8, 26.94], [-1.91, 5.66, 26.97], [-1.95, 3.77, 28.12], [-3.8, 9.5, 6.56], [-3.8, 7.6, 7.73], [-1.9, 9.5, 7.73], [-1.9, 7.6, 8.88], [-3.8, 9.49, 11.47], [-3.8, 7.59, 12.62], [-1.9, 9.49, 12.62], [-1.9, 7.59, 13.77], [-3.8, 9.49, 16.24], [-3.8, 7.59, 17.39], [-1.9, 9.49, 17.39], [-1.9, 7.59, 18.54], [-3.8, 9.49, 21.01], [-3.8, 7.59, 22.16], [-1.9, 9.49, 22.16], [-1.9, 7.59, 23.31], [-3.75, 9.47, 25.8], [-3.75, 7.59, 27.0], [-1.89, 9.48, 27.03], [-1.87, 7.55, 28.14], [-0.0, 1.9, 6.56], [-0.01, 0.0, 7.73], [-5.7, 5.7, 7.73], [-5.7, 3.8, 8.88], [0.0, 1.9, 11.47], [0.0, 0.0, 12.62], [-5.7, 5.7, 12.62], [-5.7, 3.8, 13.77], [0.0, 1.9, 16.24], [0.0, 0.0, 17.39], [-5.7, 5.7, 17.39], [-5.7, 3.8, 18.54], [0.0, 1.9, 21.01], [0.0, 0.0, 22.16], [-5.7, 5.7, 22.16], [-5.7, 3.8, 23.31], [0.01, 1.94, 25.8], [-7.56, 3.81, 26.89], [-5.69, 5.75, 26.97], [-5.71, 3.83, 28.11], [-0.0, 5.7, 6.56], [-0.01, 3.8, 7.73], [1.89, 5.7, 7.73], [1.89, 3.8, 8.88], [0.0, 5.7, 11.47], [0.0, 3.8, 12.62], [1.9, 5.7, 12.62], [1.9, 3.8, 13.77], [0.0, 5.7, 16.24], [0.0, 3.8, 17.39], [1.9, 5.7, 17.39], [1.9, 3.8, 18.54], [0.0, 5.7, 21.01], [0.0, 3.8, 22.16], [1.9, 5.7, 22.16], [1.9, 3.8, 23.31], [-0.01, 5.66, 25.81], [-0.01, 3.8, 27.03], [1.93, 5.67, 26.9], [-5.67, 7.62, 28.13], [-3.8, 1.9, 6.56], [-0.01, 7.6, 7.73], [-1.9, 1.9, 7.73], [1.89, 7.6, 8.88], [0.0, 9.49, 11.47], [0.0, 7.59, 12.62], [-1.9, 1.9, 12.62], [1.9, 7.59, 13.77], [0.0, 9.49, 16.24], [0.0, 7.59, 17.39], [-1.9, 1.9, 17.39], [1.9, 7.59, 18.54], [0.0, 9.49, 21.01], [0.0, 7.59, 22.16], [-1.9, 1.9, 22.16], [1.9, 7.59, 23.31], [-0.04, 9.49, 25.8], [-0.01, 7.56, 26.92], [-1.92, 1.9, 26.91], [1.92, 7.58, 28.04], [-6.9, 4.87, 49.51], [-0.25, 3.91, 48.46], [-1.2, 2.02, 47.13], [-5.95, 6.77, 47.14], [-6.91, 4.87, 45.81], [-0.25, 3.92, 44.82], [-6.89, 4.87, 42.79], [-0.25, 3.92, 41.81], [-1.2, 2.02, 40.47], [-5.95, 6.77, 40.47], [-6.9, 4.87, 39.13], [-0.25, 3.92, 38.15], [-6.89, 4.87, 36.12], [-0.24, 3.92, 35.13], [-1.18, 2.04, 33.82], [-5.92, 6.75, 33.81], [-6.88, 4.86, 32.49], [-0.21, 3.92, 31.48], [-5.0, 8.66, 49.51], [1.64, 7.71, 48.46], [0.69, 5.81, 47.13], [-4.06, 10.56, 47.14], [-5.01, 8.66, 45.81], [1.65, 7.72, 44.82], [-5.0, 8.66, 42.79], [1.65, 7.71, 41.81], [0.7, 5.82, 40.47], [-4.05, 10.56, 40.47], [-5.0, 8.66, 39.13], [1.65, 7.72, 38.15], [-5.0, 8.66, 36.12], [1.64, 7.72, 35.1], [0.69, 5.81, 33.82], [-4.04, 10.56, 33.82], [-5.0, 8.65, 32.48], [1.62, 7.74, 31.61], [-3.1, 2.97, 49.51], [-4.05, 5.81, 48.46], [-5.0, 3.92, 47.13], [-2.16, 4.87, 47.14], [-3.11, 2.97, 45.81], [-4.05, 5.82, 44.82], [-3.1, 2.97, 42.79], [-4.05, 5.82, 41.81], [-5.0, 3.92, 40.47], [-2.15, 4.87, 40.47], [-3.1, 2.97, 39.13], [-4.05, 5.82, 38.15], [-3.1, 2.97, 36.12], [-4.04, 5.81, 35.15], [-4.99, 3.92, 33.81], [-2.15, 4.87, 33.81], [-3.09, 2.99, 32.49], [-4.03, 5.79, 31.4], [-1.2, 6.77, 49.51], [-2.15, 9.61, 48.46], [-3.1, 7.71, 47.13], [-0.26, 8.66, 47.14], [-1.21, 6.77, 45.81], [-2.15, 9.61, 44.82], [-1.2, 6.77, 42.79], [-2.15, 9.61, 41.81], [-3.1, 7.71, 40.47], [-0.25, 8.66, 40.47], [-1.2, 6.76, 39.13], [-2.15, 9.61, 38.15], [-1.2, 6.77, 36.12], [-2.15, 9.61, 35.13], [-3.11, 7.7, 33.81], [-0.28, 8.68, 33.82], [-1.22, 6.77, 32.47], [-2.18, 9.61, 31.48]], "largest_force_eV_per_A": 0.05}, "notes_on_the_results": {"warnings": ["r²SCAN all but closes SnO's gap, so its edges are less sure.", "In the slab of SrHCl, the elements' potentials have shifted from the bulk's by amounts that differ by 0.25 eV, and their mean places its edges."]}, "run_times": ["structure search with the learned potential PET-MAD and D3 (172 atoms): 393 s on 16 vCPUs (AMD EPYC).", "r²SCAN+rVV10 potentials and edges of a bulk crystal in our DFT code, 2 runs (4 to 6 atoms): 6 to 7 s each on 16 vCPUs (AMD EPYC, Intel Xeon).", "HSE06 band edges of a bulk crystal in our DFT code, 2 runs (4 to 6 atoms): 8 to 14 s each on 16 vCPUs (AMD EPYC, Intel Xeon).", "r²SCAN+rVV10 relaxation of a slab in our DFT code, 3 runs (72 to 172 atoms): 36 to 665 s each on 16 vCPUs (AMD EPYC, Intel Xeon).", "r²SCAN+rVV10 single point of a slab in our DFT code (172 atoms): 217 s on 60 vCPUs (Intel Xeon).", "r²SCAN+rVV10 single point of a slab in our DFT code, 2 runs (72 to 100 atoms): 64 to 113 s each on 16 vCPUs (AMD EPYC, Intel Xeon)."]}